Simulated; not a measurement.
{"formula": "Pa2AsN2", "space_group": "P-3m1", "property": "Bader charges", "method": {"name": "r²SCAN, with Bader's analysis of the density", "program": "our DFT code", "known_error": "In our tests on over 100 crystals, our DFT code's and VASP's mean charges of an element differed by 0.01 e in the median, and by about 0.3 e at most, in perchlorates, where our DFT code's match a calculation with all the electrons."}, "notes": ["A Bader charge is not an oxidation state: in a salt it's usually smaller, and in an alloy it also counts how the atoms share the space.", "Our own script averages the atoms' charges, and gives any maximum of the density on a bond between two like atoms of a non-metal or metalloid to those atoms.", "Electrons between the atoms, as in an electride, count as an atom's unless the density has a maximum there.", "The values leave out spin–orbit coupling.", "The remaining notes are on the crystal's structure and ground state.", "Few compounds of Pa have been made, so a missing competing phase is likelier than usual.", "DFT can miss strong correlation in the 5f bands of protactinium, so the real states at the Fermi level may be quite different."], "caution": "The crystal's structure or ground state is in some doubt; see the notes after the results.", "structure": {"cell": {"a": 3.894, "c": 6.811}, "sites": [["Pa", "2d", "1/3", "2/3", 0.2888], ["As", "1a", 0, 0, 0], ["N", "2d", "1/3", "2/3", 0.6223]], "relaxed_in": "r²SCAN", "starting_structure": "a guess, made by putting other elements into another crystal's structure, and relaxing or resizing it with learned potentials"}, "values": {"mean_charges_e": {"Pa": 2.3, "As": -1.38, "N": -1.6}, "mean_basin_volumes_Å3": {"Pa": 18.3, "As": 26.5, "N": 13.1}}, "ground_state": {"method": "r²SCAN", "program": "our DFT code", "energy_above_hull_meV_per_atom": 0, "magnetic_order": "ferromagnetic", "kind_of_order_is_decided_in_this_method": false}, "notes_on_the_results": {"notes": ["The remaining notes are on the crystal's structure and ground state.", "The magnetic order is undecided, since the lowest states are too close to rank with confidence. DFT often gives a metal weak moments that the real one lacks, so this one's may not be real.", "Spin–orbit coupling takes the ground state's density of states at the Fermi level from 0.36 to 0.46 per eV per atom."]}, "run_times": {"this_property": ["Our DFT code, r²SCAN single point with Bader charges (5 atoms, 1,352 k-points, spin-polarised): 76 s on 4 vCPUs (Intel Xeon)."]}}